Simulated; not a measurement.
{"capacitor": "A film of wurtzite AlN (0001), 8 cation planes thick, at the polar bulk's lattice, between CoAl(110) electrodes, polarised upwards, with one N vacancy in the outermost layer at the bottom face", "model": "It's a periodic stack at 0 K, which starts as one domain with abrupt, coherent interfaces, though the search may move their outermost anions. One slab of the electrode joins the film's top to the next image's bottom, which shorts the capacitor. The cell's area is 41.6 Å², each plane has 5 of the film's cations, and the electrodes are strained onto it. Unless a change is named, the film starts stoichiometric, in whole bilayers. Polarisation is counted from the flat, layered form's, so it points to the metal-polar face.", "method": "Plane-wave PAW DFT in VASP 6.6.1 at 520 eV, with 4 irreducible k-points, Gaussian smearing of 0.15 eV and no spin. For each face the learned potential PET-MAD proposed structures, from a basin-hopping search of the registry and the outermost atoms' places, at one orientation of the electrode. The whole stack's atoms and its third cell vector were then relaxed in r²SCAN+rVV10, with PET-MAD proposing the steps. Every other method is a single point on that structure. In that relaxed stack PET-MAD tried 5 anions to take. After three DFT steps its best starts had 0.13 eV, 0.03 eV, 0.13 eV (from the unrelaxed site), 0.13 eV and 0.00 eV over the one that was relaxed in r²SCAN+rVV10, as a neutral cell. The defect repeats every 42 Å² (2.4×10¹⁴ cm⁻²), with its nearest image 5.4 Å away. A defect can trade electrons with the electrodes, and a charged one is then a sheet of charge, which can cost more than a dilute one would. The N goes to N₂ at 0 K, with no zero-point energy or correction of the molecule's binding. Where atoms took each other's sites, the defect is given where it ended. The emptied site is carried with the cation planes beside it. The bands' shifts are those of the electrostatic potential at the cations. A barrier is the distance from the Fermi level to the film's band edge, extrapolated to its outermost cations along the straight line of the electrostatic potential at its middle's atoms, whose slope is the field. In a polar (001) fluorite that line is fitted with a tail from each face, which falls to 31% a plane, so its field is the one that the middle would have without the faces' distortions. r²SCAN+rVV10's edges are those of a crystal that repeats the film's middle, on a Γ-centred mesh and without spin–orbit coupling. A layer's offset is null where it lacks a fifth or more of the bulk's anions.", "known_errors": "These energies have no measured values to be checked against. Faces of nearly the same energy can have very different barriers, and the search can miss a lower one. Between HfO₂, Hf₀.₅Zr₀.₅O₂ and ZrO₂ on one electrode, beyond the usual shift between those films, 30% of the barriers differed by over 0.25 eV (14% of their mean), and the worst by 2.5 eV, which can reverse the change on switching. So such a difference may come from the face that was found, and not from the film or electrode.", "numerical_checks": "The relaxation took 4 DFT points, and left a largest force of 0.016 eV/Å. A single point with spin ended with moments of up to 1.14 µB, on Co, and an energy 0.354 eV a cell lower.", "the_film's_bulk": {"lattice": "stress-free", "atoms_in_its_cell": 4, "that_cell's_r²SCAN+rVV10_edges_A": [3.101, 3.101, 4.968], "angles_deg": [90.0, 90.0, 120.0], "gaps_eV": {"r²SCAN+rVV10": 4.93, "PBEsol": 4.22, "LDA": 4.32, "RPBE": 4.34, "TASK": 6.01, "HSE06": 5.67}, "the_polar_phase's_r²SCAN+rVV10_polarisation_across_the_film_uC_per_cm2": 135.2, "its_PBEsol_optical_permittivity": 4.7}, "the_electrodes": {"crystal": "CsCl-type CoAl", "face": "CoAl(110)", "r²SCAN+rVV10_bulk_a_b_c_A": [2.817, 2.817, 2.817], "principal_strains_to_fit_the_film_percent": [-2.7, -4.7], "atomic_planes": 5, "atoms_in_its_first_plane": {"Al": 4, "Co": 4}}, "energy_to_make_it_eV": {"r²SCAN+rVV10": 3.12, "PBEsol": 2.71, "LDA": 3.13, "RPBE": 2.28, "the_methods_agree_in_sign": "yes", "PBEsol_on_a_finer_k-mesh": 2.71, "r²SCAN+rVV10_with_spin": 3.12}, "without_the_defect": {"outcome": "It stays polar, with 101% of the bulk's polarisation across its middle.", "r²SCAN+rVV10_barriers_at_the_bottom_and_top_eV": {"for_electrons": [2.52, 3.07], "for_holes": [2.42, 1.87]}, "r²SCAN+rVV10_upward_field_MV_per_cm": 3.2}, "r²SCAN+rVV10_surroundings": {"the_emptied_site": {"height_above_the_bottom_cation_plane_A": -0.48, "its_nearest_atoms_before_A": "Al 1.83; Al 1.83; Al 1.86; Co 2.06; Al 2.95; Al 2.95; Al 2.97; N 2.99", "and_after_A": "Co 1.59; Al 1.77; Al 1.77; Al 1.77; Al 2.85; Al 2.85; N 2.94; N 2.96"}, "electrons_that_the_electrode's_own_atoms_gain_at_the_bottom_and_top_by_Bader": [1.14, 0.06], "cation_planes_from_the_bottom": {"height_A": [0.0, 2.49, 4.98, 7.46, 9.95, 12.44, 14.93, 17.46], "cations'_offset_above_their_layer's_anions_A": [null, 0.59, 0.6, 0.6, 0.6, 0.6, 0.6, 0.64], "that_offset_in_the_bulk_A": [0.59, 0.59, 0.59, 0.59, 0.59, 0.59, 0.59, 0.59], "states_at_the_Fermi_level_per_eV_and_cation": [0.01, 0.0012, 0.00012, 1.7e-05, 2.8e-05, 0.00035, 0.004, 0.019], "cations'_mean_Bader_charge_e": [2.21, 2.4, 2.4, 2.4, 2.4, 2.4, 2.4, 2.27], "that_offset_without_the_defect_A": [0.59, 0.59, 0.6, 0.6, 0.6, 0.6, 0.6, 0.63], "the_defect's_shift_of_the_bands_against_the_Fermi_level_eV": [-0.44, -0.3, -0.24, -0.2, -0.15, -0.11, -0.06, -0.02]}}, "r²SCAN+rVV10_structure": {"formula": "N39Al60Co20", "cell_A": [[0.0, 5.371, 0.0], [-7.752, 2.685, 0.0], [1.594, -2.329, 30.363]], "only_these_atoms_are_printed": "those within 4.5 Å of the defect", "the_emptied_site_x_y_z_A": [-4.65, 6.23, -0.48], "atoms_x_y_z_A": "Co -2.74 5.90 -4.39; Co -6.56 5.90 -4.39; Al -4.65 4.57 -4.33; Al -4.65 1.86 -4.30; Co -0.81 0.53 -2.48; Co -0.74 3.21 -2.48; Al -2.68 4.50 -2.40; Al -6.62 4.50 -2.40; Al -2.68 1.84 -2.29; Al -6.62 7.21 -2.29; Co -4.65 3.28 -2.29; Co -4.65 5.97 -2.05; N -3.13 3.55 -0.57; N -6.18 3.56 -0.56; N -1.59 0.89 -0.51; N -7.72 6.26 -0.51; Al -4.65 2.57 -0.02; Al -6.13 5.38 0.00; Al -3.18 5.37 0.00; Al -0.04 5.38 0.01; Al -1.51 2.69 0.01; N -4.65 2.62 1.87; N -6.18 5.35 1.89; N -3.12 5.35 1.89; N 0.00 5.36 1.90; N -1.55 2.67 1.90; Al -6.20 3.55 2.48; Al -1.56 0.88 2.48; Al -3.11 3.55 2.48; Al -7.75 6.25 2.48; Al -4.65 6.23 2.52"}, "run_times": ["r²SCAN+rVV10 relaxation of the film's bulk crystal in VASP (4 atoms): 126 s on 32 vCPUs (AMD EPYC).", "r²SCAN+rVV10, PBEsol, LDA, RPBE, TASK band edges of the film's bulk crystal in VASP (4 atoms): 22 s on 32 vCPUs (AMD EPYC).", "HSE06 band edges of the film's bulk crystal in VASP (4 atoms): 49 s on 32 vCPUs (AMD EPYC).", "r²SCAN+rVV10 Berry phases and PBEsol optical permittivity of the film's bulk crystal in VASP (4 atoms): 206 s on 32 vCPUs (Intel Xeon).", "r²SCAN+rVV10 relaxation of an electrode's bulk crystal in VASP (2 atoms): 168 s on 16 vCPUs (AMD EPYC).", "r²SCAN+rVV10 relaxation and single points of a molecule in VASP (2 atoms): 178 s on 16 vCPUs (AMD EPYC).", "search for an interface's structure with the learned potential PET-MAD, 2 runs (80 atoms): 261 to 344 s each on 32 vCPUs (AMD EPYC, Intel Xeon).", "first relaxation of a capacitor with the learned potential PET-MAD (120 atoms): 14 s on 8 vCPUs (Intel Xeon).", "r²SCAN+rVV10 relaxation of a capacitor in VASP, with steps from PET-MAD, 6 runs (119 to 120 atoms): 1,303 to 1,574 s each on 32 vCPUs (AMD EPYC, Intel Xeon).", "search for a defect's site with the learned potential PET-MAD, 2 runs (120 atoms): 53 to 63 s each on 32 vCPUs (AMD EPYC).", "r²SCAN+rVV10 single point of a capacitor in VASP, with Bader charges by critic2, 2 runs (119 to 120 atoms): 772 to 2,096 s each on 32 vCPUs (AMD EPYC).", "PBEsol, LDA, RPBE single points of a capacitor in VASP, 2 runs (119 to 120 atoms): 466 to 514 s each on 32 vCPUs (AMD EPYC).", "PBEsol single point of a capacitor in VASP, 2 runs (119 to 120 atoms): 479 to 867 s each on 32 vCPUs (AMD EPYC).", "r²SCAN+rVV10 single point of a capacitor with spin in VASP, 2 runs (119 to 120 atoms): 1,270 to 1,326 s each on 32 vCPUs (AMD EPYC).", "single points of a capacitor in VASP, with no result: 623 s on 32 vCPUs (Intel Xeon).", "r²SCAN+rVV10 band edges and Berry phase of a crystal that repeats the film's middle in VASP (4 atoms): 50 s on 32 vCPUs (AMD EPYC)."]}